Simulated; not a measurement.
{"series": "Pairs of Zn on a site of Ga with a defect between the sites in zinc-blende GaAs, at the charge 0", "what_changes": "the partner", "about": "These values are gathered from the members' own records, and the series may have further members that aren't given here. A pair of members is compared in the methods that have both. The methods disagree on it if two put it in opposite orders, each by more than any stated margin, and it's otherwise too close to tell if one is within that margin. Signs are counted likewise. A percentage is null where the mean size is within the margin. Agreement between methods doesn't show that they're right.", "quantities": [{"quantity": "the relaxation volume, in Å³", "methods_and_checks": ["Plane-wave PAW DFT, from supercells' stresses, with each method on its own lattice. Against measurements, and as a share of their mean size, HSE06 missed the volumes of 12 dopants in Si, Ge, GaAs and diamond by 20% on average, the pressure shifts of 16 levels in Si, Ge, GaAs and InP by 19%, and the traceless dipoles of 6 defects in Si and diamond by 26%, with every clear sign right. Most of those levels' shifts are largely the band's own. No other host was checked, and so no oxide or nitride."], "members": [{"member": "an interstitial H", "HSE06": 10.5, "DD-r²SCAN": 9.7, "r²SCAN": 9.6}, {"member": "an interstitial Li", "HSE06": 7.1, "DD-r²SCAN": 6.9, "r²SCAN": 6.8}], "agreement": {"margin": 0.7, "all methods": {"on_each_member's_sign": {"agree": 2, "disagree": 0}, "on_each_pair's_order": {"agree": 1, "disagree": 0}}, "DD-r²SCAN against HSE06": {"on_each_member's_sign": {"agree": 2, "disagree": 0}, "on_each_pair's_order": {"agree": 1, "disagree": 0}, "mean_difference": -0.5, "mean_absolute_difference_as_percent_of_the_mean_size": 5.7, "mean_absolute_difference_in_changes_between_members_as_percent_of_their_mean_size": 17.6}, "r²SCAN against HSE06": {"on_each_member's_sign": {"agree": 2, "disagree": 0}, "on_each_pair's_order": {"agree": 1, "disagree": 0}, "mean_difference": -0.6, "mean_absolute_difference_as_percent_of_the_mean_size": 6.8, "mean_absolute_difference_in_changes_between_members_as_percent_of_their_mean_size": 17.6}}}]}